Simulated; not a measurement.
{"subject": "Segregation of Ge to the Σ11 (113)[1-10] symmetric tilt boundary of Cu (fcc)", "series": ["Guests at the Σ11 (113)[1-10] symmetric tilt boundary of Cu (fcc), in which the guest changes", "Ge at the grain boundaries of Cu (fcc), in which the boundary changes", "Ge at the Σ11 (113)[1-10] symmetric tilt boundary of fcc metals, in which the host changes"], "method": "Plane-wave PAW r²SCAN, at a cutoff of 450 eV, with no spin–orbit coupling, zero-point energy or entropy. The periodic cell has 176 sites and one guest for every 0.85 nm² of the boundary, 9.8 Å from its images. Its size is fixed, and its second boundary, whose atoms are held, is 12.0 Å away. The learned potential PET-MAD proposed forms at the boundary from 19 starts. r²SCAN relaxed 4 of those forms, mostly the likeliest to be lowest. The perfect crystal, in a cell of 108 sites, was searched likewise. The starts had the guest both on sites and in holes, and an atom that it replaces goes to the perfect crystal. A guest beside a vacancy wasn't tried, and a large one may lie lower there. Relaxations ran to 0.015 eV/Å, looser than the program's default, on 4 k-points with a Gaussian smearing of 0.25 eV. Each energy is a single point on 30 k-points, at a smearing of 0.15 eV, with a search for lower electronic states, extrapolated to no smearing. In those the program solves a few k-points and interpolates to the rest, which isn't its default, and the search's trials take a coarser mesh. The other cells' meshes are about as dense. The other methods are such single points on r²SCAN's lowest structures, scaled to their own volume of Cu: PBEsol (360 eV, lengths × 0.9964) and RPBE (360 eV, lengths × 1.0269). Neighbours are an element's atoms up to 1.25 times as far as its nearest. A segregation energy is a form's energy less that of the guest's lowest form in the perfect crystal, so a negative one means that the boundary binds it. Whether the guest would dissolve or precipitate isn't tested.", "known_errors": "In our tests on 14 cases in metals, twice the area moved the lowest segregation energy by 0.04 eV on average (6% of the mean size, and at most 0.20 eV), and the change in the work of separation by 0.05 eV on average (5% of the mean size, and at most 0.39 eV). Harder searches on other potentials found a form over 0.05 eV lower, in the bulk or at the boundary, in none of 40 random cases, and on the faces in 1 of 40.", "lab_check": "This sort missed its lab check, of segregation energies in metals. Differences between guests' enthalpies in one metal were off by 0.43 eV, or 139% of their measured size. The median of three of our higher-energy boundaries stood for a polycrystal. Ours is the lowest site's energy at 0 K, while a measurement is made hot, and averages over many sites.", "clean_boundary": {"method": "r²SCAN", "crystal": "fcc", "sigma": 11, "disorientation_deg": 50.48, "energy_J_m2": 0.348, "excess_volume_A": 0.14, "work_of_separation_J_m2": 3.36, "roomiest_hole_radius_A": 1.92, "roomiest_hole_radius_in_the_bulk_A": 1.79, "repeat_in_coincidence_cells": 1, "found_by": "A search of 2,376 trials on interatomic potentials, ranked by the learned PET-MAD, varied the grains' slide, the boundary's number of atoms and its repeat, at the crystal's composition. r²SCAN relaxed the lowest candidates, and this is the lowest of those that ended soundly, or the simplest that ties with it."}, "in_the_perfect_crystal": [{"form": "in place of Cu", "r²SCAN": {"site_without_the_guest": {"neighbours": "12 Cu at a mean 2.53 Å", "Voronoi_volume_A3": 11.4}, "guest_to_neighbours_A": {"Cu": [2.55, 2.55, 2.55, 2.55, 2.55, 2.55, 2.55, 2.55, 2.55, 2.55, 2.55, 2.55]}, "guest_Voronoi_volume_A3": 11.8, "largest_move_of_the_host_A": 0.03, "guest_Bader_charge_e": -0.03}}], "at_the_boundary": [{"form": "in place of Cu, 1.2 Å from the plane", "such_places_per_nm2": 18.87, "r²SCAN": {"site_without_the_guest": {"neighbours": "11 Cu at a mean 2.52 Å", "Voronoi_volume_A3": 11.8}, "guest_to_neighbours_A": {"Cu": [2.39, 2.51, 2.53, 2.53, 2.53, 2.53, 2.56, 2.56, 2.59, 2.62, 2.63]}, "guest_Voronoi_volume_A3": 12.1, "largest_move_of_the_host_A": 0.05, "guest_Bader_charge_e": -0.03, "segregation_energy_eV": -0.15}}, {"form": "in place of Cu, on the plane (the roomiest site)", "such_places_per_nm2": 9.43, "r²SCAN": {"site_without_the_guest": {"neighbours": "12 Cu at a mean 2.57 Å", "Voronoi_volume_A3": 12.1}, "guest_to_neighbours_A": {"Cu": [2.55, 2.55, 2.58, 2.58, 2.59, 2.59, 2.59, 2.59, 2.62, 2.62, 2.62, 2.62]}, "guest_Voronoi_volume_A3": 12.5, "largest_move_of_the_host_A": 0.05, "guest_Bader_charge_e": -0.05, "segregation_energy_eV": -0.14}}, {"form": "in place of Cu, 2.2 Å from the plane", "such_places_per_nm2": 18.87, "r²SCAN": {"site_without_the_guest": {"neighbours": "12 Cu at a mean 2.53 Å", "Voronoi_volume_A3": 11.5}, "guest_to_neighbours_A": {"Cu": [2.51, 2.53, 2.53, 2.55, 2.55, 2.58, 2.58, 2.58, 2.58, 2.58, 2.58, 2.58]}, "guest_Voronoi_volume_A3": 11.9, "largest_move_of_the_host_A": 0.05, "guest_Bader_charge_e": -0.05, "segregation_energy_eV": -0.04}}, {"form": "in place of Cu, 3.3 Å from the plane (the tightest site)", "such_places_per_nm2": 18.87, "r²SCAN": {"site_without_the_guest": {"neighbours": "12 Cu at a mean 2.52 Å", "Voronoi_volume_A3": 11.4}, "guest_to_neighbours_A": {"Cu": [2.53, 2.53, 2.53, 2.54, 2.55, 2.55, 2.55, 2.55, 2.55, 2.57, 2.57, 2.57]}, "guest_Voronoi_volume_A3": 11.7, "largest_move_of_the_host_A": 0.04, "guest_Bader_charge_e": -0.03, "segregation_energy_eV": 0.01}}], "lowest_form": {"segregation_energy_eV": {"r²SCAN": -0.15, "PBEsol": -0.15, "RPBE": -0.12}, "agreement": "The methods agree on the sign. In r²SCAN, PBEsol and RPBE the boundary binds the guest. They span 0.03 eV, or 20% of the largest."}, "cohesion": {"method": "The cell is parted at the weakest cut that was found for the clean boundary (others may be as weak) by 13 Å of vacuum, with a dipole correction, and relaxed. The change in the work of separation is the guest's energy on the faces less that in its lowest form at the boundary (Rice and Wang's measure), so a positive one strengthens it and a negative one embrittles it. This is ideal brittle parting, with no plasticity, and it matters only as far as the guest gathers there. r²SCAN relaxed 3 of the potential's forms on the faces.", "lab_check": "This sort passed its lab check, of the sign of a guest's effect on cohesion in metals. Most of those measurements are loose, and the size of the change is unchecked.", "with_the_guest_in_its_lowest_form_on_or_just_under_either_face": {"form": "in place of Cu, in the outermost plane of a face", "r²SCAN": {"site_without_the_guest": {"neighbours": "7 Cu at a mean 2.48 Å"}, "guest_to_neighbours_A": {"Cu": [2.49, 2.49, 2.51, 2.51, 2.51, 2.57, 2.58]}, "largest_move_of_the_host_A": 0.06, "guest_Bader_charge_e": -0.06, "change_in_work_function_eV": 0.04, "segregation_energy_eV": -0.95}, "change_in_work_of_separation_eV_per_guest": {"r²SCAN": -0.8, "PBEsol": -0.73, "RPBE": -0.61}, "at_this_coverage": {"r²SCAN": {"J_m2": -0.15, "percent_of_the_clean_work": -4.5}}, "agreement": "The methods agree on the sign. In r²SCAN, PBEsol and RPBE it lowers the work of separation of the boundary. They span 0.19 eV, or 24% of the largest."}, "with_the_guest_left_where_that_cut_finds_it": "the same form"}, "structure": {"about": "The lowest form at the boundary, relaxed in r²SCAN, in Å, from the guest outwards. The boundary is normal to z.", "cell": [[5.057, -8.386, 0.0], [5.057, 8.386, 0.0], [0.0, 0.0, 24.006]], "atoms": "Ge 0.00 0.00 0.00; Cu 0.01 -0.01 2.39; Cu 0.00 -2.30 -1.02; Cu -1.28 -0.37 -2.14; Cu 1.28 -0.38 -2.15; Cu 1.28 1.93 -1.02; Cu -1.28 1.93 -1.02; Cu 2.56 -0.01 0.00; Cu -2.56 0.00 0.01; Cu 0.01 2.29 1.21; Cu -1.27 -1.95 1.21; Cu 1.28 -1.95 1.21; Cu -2.54 0.00 2.41; Cu 2.55 0.00 2.40; Cu 0.00 1.55 -3.20; Cu -2.54 -2.28 -1.01; Cu 2.54 -2.29 -1.02; Cu -2.53 2.29 1.21; Cu 2.55 2.28 1.20; Cu 0.01 -2.28 3.41; Cu -1.26 1.92 3.41; Cu 1.27 1.92 3.41; Cu -1.27 -2.65 -3.19; Cu 1.26 -2.66 -3.19; Cu 0.00 -0.75 -4.29; Cu 2.53 1.54 -3.19; Cu -2.53 1.54 -3.19; Cu -3.80 1.92 -1.01; Cu 3.80 1.92 -1.02; Cu -3.80 -0.37 -2.14; Cu 3.80 -0.37 -2.14; Cu 1.26 4.19 0.00; Cu -1.26 4.19 0.00; Cu 0.00 3.83 -2.14; Cu -1.26 -4.20 0.00; Cu 1.26 -4.20 0.00; Cu -3.79 -1.93 1.20; Cu 3.80 -1.93 1.20; Cu -1.26 -0.38 4.53; Cu 1.27 -0.38 4.52; Cu -2.52 -2.28 3.41; Cu 2.54 -2.28 3.40; Cu -1.26 4.19 2.39; Cu -1.25 -4.20 2.39; Cu 1.27 4.19 2.39; Cu 1.27 -4.19 2.40; Cu 2.52 -0.75 -4.29; Cu -2.53 -0.75 -4.28; Cu 0.00 -4.57 -2.14; Cu -2.53 3.82 -2.14; Cu 2.53 3.82 -2.14; Cu -3.79 1.92 3.41; Cu 3.80 1.92 3.41; Cu -5.05 0.00 2.39; Cu 1.26 1.16 -5.34; Cu -1.27 1.16 -5.34; Cu 1.26 3.45 -4.28; Cu -1.27 3.45 -4.28; Cu 0.00 1.53 5.57; Cu -3.79 -0.38 4.53; Cu 0.00 3.82 4.53; Cu 3.80 -0.37 4.53; Cu -0.01 -3.04 -5.35; Cu 0.00 6.11 -1.01; Cu 0.01 -6.12 1.20; Cu 1.26 -2.66 5.58; Cu -1.26 -2.66 5.58; Cu -2.53 1.54 5.58; Cu 2.53 1.54 5.57; Cu 0.00 -4.57 4.53; Cu -2.53 3.82 4.53; Cu 2.53 3.82 4.53; Cu 2.52 -3.04 -5.35; Cu -2.53 -3.04 -5.34; Cu 3.79 1.16 -5.35; Cu -3.80 1.16 -5.34; Cu 1.26 -1.14 -6.44; Cu -1.27 -1.14 -6.44; Cu -1.27 -4.94 -4.29; Cu 1.26 -4.94 -4.29; Cu -1.26 5.73 -3.19; Cu 1.26 5.74 -3.19; Cu 0.00 -0.76 6.67; Cu 0.01 6.11 3.41; Cu -0.01 3.06 -6.44; Cu 2.53 -0.75 6.67; Cu -2.53 -0.75 6.67; Cu -0.01 0.77 -7.48; Cu 0.00 -6.84 -3.19; Cu 3.78 -1.14 -6.44; Cu -0.01 5.35 -5.34; Cu 2.52 3.06 -6.44; Cu -3.80 -1.14 -6.44; Cu -2.54 3.06 -6.44; Cu -1.27 3.44 6.67; Cu 1.26 3.44 6.67; Cu 1.26 1.15 7.73; Cu -1.27 1.15 7.73; Cu 2.52 0.77 -7.49; Cu -2.54 0.77 -7.49; Cu -1.26 5.73 5.57; Cu 1.27 5.73 5.58; Cu -0.01 -3.04 7.73; Cu 1.25 -3.42 -7.49; Cu -1.28 -3.42 -7.49; Cu -0.01 -5.33 -6.44; Cu 0.00 8.38 0.00; Cu 1.26 -4.95 6.67; Cu -1.27 -4.95 6.67; Cu 2.52 -3.04 7.73; Cu -2.53 -3.04 7.73; Cu 3.79 1.15 7.73; Cu -3.80 1.15 7.73; Cu -0.01 -1.52 -8.61; Cu 0.00 7.64 -4.29; Cu 0.00 -6.85 5.58; Cu 1.26 -1.14 8.83; Cu -1.27 -1.14 8.83; Cu 1.25 4.97 -7.48; Cu -1.27 4.97 -7.49; Cu 2.51 -1.52 -8.61; Cu 1.25 2.67 -8.61; Cu -2.54 -1.52 -8.61; Cu -1.28 2.67 -8.61; Cu -0.01 3.05 8.83; Cu -0.01 5.34 7.73; Cu 3.78 -1.14 8.83; Cu 2.52 3.05 8.83; Cu -2.54 3.05 8.83; Cu -3.80 -1.14 8.83; Cu 1.25 0.40 -9.62; Cu -1.28 0.40 -9.62; Cu -0.01 0.77 9.87; Cu 0.00 7.63 6.68; Cu 2.52 0.77 9.87; Cu -2.54 0.77 9.87; Cu -0.01 -5.33 8.83; Cu -0.02 -3.80 -9.62; Cu 3.78 0.40 -9.62; Cu -3.81 0.40 -9.62; Cu 1.25 -5.71 -8.61; Cu -1.28 -5.71 -8.61; Cu 1.25 -3.42 9.87; Cu -1.28 -3.42 9.87; Cu 2.51 -3.80 -9.62; Cu -2.55 -3.80 -9.62; Cu -0.02 4.59 -9.62; Cu -0.01 -7.61 -7.49; Cu -0.01 6.87 -8.61; Cu 1.25 -1.88 -10.81; Cu -1.28 -1.88 -10.81; Cu -0.02 2.32 -10.81; Cu -0.02 -1.52 10.99; Cu 1.25 4.96 9.87; Cu -1.28 4.96 9.87; Cu 2.51 2.32 -10.81; Cu -2.55 2.32 -10.81; Cu 2.51 -1.52 11.00; Cu 1.25 2.67 10.99; Cu -1.28 2.67 10.99; Cu -2.54 -1.52 11.00; Cu 3.78 -1.88 -10.81; Cu -3.81 -1.88 -10.81; Cu 1.25 0.40 12.00; Cu -1.28 0.40 12.00; Cu -0.02 -6.07 -10.81; Cu 1.25 -5.71 10.99; Cu -1.28 -5.71 10.99; Cu -0.01 -7.61 9.87; Cu -0.02 -3.80 12.00; Cu 3.78 0.40 12.00; Cu -3.81 0.40 12.00; Cu 2.51 -3.80 12.00; Cu -2.55 -3.80 12.00; Cu -0.02 4.59 12.00; Cu -0.02 6.87 10.99"}, "run_times": ["relaxations with the learned potential PET-MAD, which propose the guest's sites, 3 runs (108 to 176 atoms): 161 to 213 s each on 16 vCPUs (AMD EPYC, Intel Xeon).", "r²SCAN relaxation, 5 runs (108 to 176 atoms): 84 to 194 s each on 8 vCPUs (AMD EPYC).", "r²SCAN single point, with a search for lower electronic states, in the DFT code, 6 runs (108 to 176 atoms): 354 to 1,071 s each on 16 vCPUs (AMD EPYC, Intel Xeon).", "r²SCAN single point, with a search for lower electronic states, in the DFT code (108 atoms): 36 s on one H200.", "PBEsol stresses of the perfect crystal, for its lattice, in the DFT code (1 atoms): 4 s on 16 vCPUs (AMD EPYC).", "PBEsol single point, with a search for lower electronic states, in the DFT code, 2 runs (108 atoms): 317 to 319 s each on 8 vCPUs (AMD EPYC).", "RPBE stresses of the perfect crystal, for its lattice, in the DFT code (1 atoms): 5 s on 16 vCPUs (AMD EPYC).", "RPBE single point, with a search for lower electronic states, in the DFT code, 2 runs (108 atoms): 344 to 466 s each on 8 vCPUs (AMD EPYC).", "r²SCAN relaxation, 10 runs (176 to 177 atoms): 105 to 589 s each on 16 vCPUs (AMD EPYC, AMD EPYC 9755, Intel Xeon).", "PBEsol single point, with a search for lower electronic states, in the DFT code, 3 runs (176 atoms): 531 to 2,126 s each on 16 vCPUs (AMD EPYC, Intel Xeon).", "RPBE single point, with a search for lower electronic states, in the DFT code, 3 runs (176 atoms): 399 to 1,713 s each on 16 vCPUs (AMD EPYC, Intel Xeon).", "r²SCAN single point, with a search for lower electronic states, in the DFT code (176 atoms): 83 s on one H100.", "r²SCAN single point, with a search for lower electronic states, in the DFT code (176 atoms): 718 s on 32 vCPUs (AMD EPYC).", "PBEsol single point, with a search for lower electronic states, in the DFT code (176 atoms): 33 s on one H200.", "RPBE single point, with a search for lower electronic states, in the DFT code (176 atoms): 33 s on one H200."]}